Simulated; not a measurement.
{"reaction": "MnCp2 + HI → MnCpI + CpH", "what": "Protolysis in the gas: the I of HI takes the place of Cp on Mn, and that leaves with its H.", "abbreviations": {"CpH": "cyclopentadiene, C5H6", "Cp": "cyclopentadienyl, C5H5"}, "about": "One reaction of two uncharged molecules in the gas. The first is a precursor for atomic layer or chemical vapour deposition, a fragment of one or the product of its earlier exchanges, and the other a co-reactant, etchant, by-product or radical that it may meet. Such reactions run where doses overlap, and are only analogues of those on a surface. The reaction was listed by rule, so the same pair may react faster in another way, and its molecules may never have been made. Each is taken as a monomer, though some, such as BH3 and many of Al's, dimerise. Formulas show which atoms are joined, and no multiple bonds.", "method": {"program": "PySCF 2.15.1, in Gaussian basis sets with density fitting. Elements beyond Kr have scalar-relativistic core potentials, and lighter ones no relativity.", "search": "The learned potential OrbMol-v2 searched each molecule's shapes, conformers and spins. It sought the path from random guesses with the bonds half made, and by drawing the free molecules together, and followed each saddle down on both sides. Isomers of one complex are taken to interconvert freely.", "structures": "The lowest few forms of each molecule and the lowest path's saddles were relaxed in ωB97X-D3(BJ), in def2-TZVP with def2-SVP on C and H. So were that path's intermediates, and the reactants' complex and the deepest one where the potential binds them by over 34 kJ/mol, in one whole spin. That functional also gave the harmonic vibrations (by finite differences), the dipoles, the Mayer bond orders and the Hirshfeld charges, whose free atoms are spherical, spin-restricted Hartree–Fock ones.", "energies": "Single points on those structures in def2-TZVPD, with no counterpoise correction. ωB97M-V is the main method, and each molecule has the spin that is lowest in it. Open shells are unrestricted, and so is a singlet saddle, pair's complex or molecule with a partly filled d shell, where ωB97X-D3(BJ) finds that lower. Those states were tested for stability only in that functional, from which the others start. The d⁰ molecules of Cr, Ru and Os were tested too, unless a doubt says otherwise, but are taken as open shells only where all four functionals prefer that by 8 kJ/mol or more, since exact exchange favours it. Other singlet molecules are restricted and untested. r²SCAN has no exact exchange, and usually puts barriers too low. Spin–orbit coupling is left out, but for the levels of free O, OH and halogen atoms, which are from separate first-order PBE0 runs in our DFT code.", "thermal_terms": "Ideal gases at 1 bar, of rigid rotors with unscaled harmonic vibrations, each in one conformer. The entropy of modes under about 100 cm⁻¹ is damped by Grimme's formula. All the methods share these terms.", "rates": "Transition-state theory from the free reactants over each saddle, with Eckart's tunnelling. That is in series with their meeting, as hard spheres 5 Å across, and with the products' parting, by detailed balance with such a meeting (or for a single product, with its falling apart at kT/h). They're forward rates, in the limit of high pressure, with any complex in a steady state. An error of 10 kJ/mol changes one eightfold at 300 °C. The shared entropies' error can be tenfold too, and isn't in the spread."}, "known_errors": ["Against measurements on small molecules, ωB97M-V missed three of our five marks. Its reaction enthalpies are off by 7 kJ/mol on average (8%) in 27 cases with no transition metal, which passed, and by 20 (24%) in 14 with one, which missed. Its 16 rates of abstraction are off threefold on average, which passed. Its 12 other rates are off twentyfold, and their changes between like cases by 106%, which missed. The worst are its only two of transition metals: Ti(NMe2)4 with NH3 is ten million times too slow, for no known reason, and Fe(CO)4 with H2, which changes spin, 20,000 times too fast. Its 20 activation energies are off by 7 kJ/mol (42%), which missed. In that order CCSD(T), which lacks that Ti case, is off by 6%, 16%, elevenfold, eightfold and 21%. Four more cases have no calculated rate. Nearly all the rates are of silanes and germanes, and none is of Mo, W, Ru, Rh or Ir, nor of an exchange between centres, a silylation, an addition to an oxo or a transfer of O.", "In 47 random cases with a rate, most of them small, a separate search from other random starts gave one over ten times higher in 1 (2%), by 300,000 times, and over ten times lower in 2.", "DFT refines only the potential's lowest saddle for a stage, unless that fails. "], "molecules": {"MnCp2": {"spin": "sextet", "other_spins_over_it_kJ_mol": {"doublet": {"ωB97M-V": 12.3, "PW6B95-D3(BJ)": 16.5, "PBE0-D3(BJ)": 40.4, "r²SCAN-D4": -11.2}}, "reacting_bonds": ["Mn–C 2.39 Å, order 0.28; summed over that group's 5 donor atoms, 1.41"], "charges_e": ["Mn +0.37"], "dipole_D": 0.06, "symmetry_number": 10}, "HI": {"spin": "singlet", "reacting_bonds": ["H–I 1.61 Å, order 0.99"], "dipole_D": 0.51, "symmetry_number": 1}, "MnCpI": {"spin": "sextet", "reacting_bonds": ["Mn–I 2.52 Å, order 1.06"], "charges_e": ["Mn +0.36"], "dipole_D": 3.34, "symmetry_number": 5}, "CpH": {"spin": "singlet", "reacting_bonds": ["H–C 1.11 Å, order 0.92"], "dipole_D": 0.49, "symmetry_number": 2}}, "reaction_enthalpy_at_298_K_kJ_mol": {"ωB97M-V": -63.2, "PW6B95-D3(BJ)": -62.1, "PBE0-D3(BJ)": -70.7, "r²SCAN-D4": -67.3, "range": "8.6 kJ/mol, 13% of their mean size", "signs": "agree"}, "of_which_zero_point_kJ_mol": 15.1, "reaction_entropy_at_298_K_J_mol_K": 14.0, "ωB97M-V_reaction_free_energy_at_1_bar_kJ_mol": {"100 °C": -68.9, "200 °C": -70.7, "300 °C": -72.4, "400 °C": -74.0}, "paths": [{"whole_spin": "sextet", "tries": 208, "path": "The lowest found. A lower one may exist.", "stages": [{"saddle_between": "the reactants' complex and the products' complex, by descents in DFT", "imaginary_mode_cm-1": "59i", "enthalpy_over_the_free_reactants_at_298_K_kJ_mol": {"ωB97M-V": 18.9, "PW6B95-D3(BJ)": 10.6, "PBE0-D3(BJ)": 2.0, "r²SCAN-D4": 0.5, "range": "18.4 kJ/mol, of values near zero", "signs": "too near zero to tell"}, "of_which_zero_point_kJ_mol": 1.4, "entropy_at_298_K_J_mol_K": -140.1, "parting": ["Mn–C 2.33 Å, order 0.32; summed over that group's 5 donor atoms, 1.16", "H–I 1.65 Å, order 0.83"], "forming": ["Mn–I 3.04 Å, order 0.30", "H–C 1.97 Å, order 0.10"], "charge_on_the_first_reactants_atoms_e": -0.09, "spin_on_them": 4.93, "structure_Å": "Mn 0.00 0.00 0.00; C -2.14 -0.04 0.93; H -2.57 0.90 1.28; C -2.35 -0.64 -0.34; H -2.94 -0.21 -1.16; C -1.67 -1.88 -0.37; H -1.62 -2.56 -1.22; C -1.03 -2.06 0.88; H -0.42 -2.91 1.18; C -1.32 -0.92 1.69; H -1.00 -0.78 2.73; C 2.28 1.18 -1.07; H 2.92 2.02 -0.78; C 1.18 1.23 -1.97; H 0.77 2.14 -2.43; C 0.74 -0.09 -2.20; H -0.05 -0.40 -2.89; C 1.56 -0.97 -1.42; H 1.50 -2.06 -1.41; C 2.50 -0.18 -0.72; H 3.28 -0.56 -0.05; I 0.63 2.29 1.90; H 1.58 2.00 0.59"}], "lowest_complexes_found": [{"what": "the products' complex", "enthalpy_over_the_free_reactants_at_298_K_kJ_mol": {"ωB97M-V": -101.6, "PW6B95-D3(BJ)": -97.7, "PBE0-D3(BJ)": -107.3, "r²SCAN-D4": -103.2, "range": "9.6 kJ/mol, 9% of their mean size", "signs": "agree"}, "entropy_at_298_K_J_mol_K": -125.4, "parting": ["Mn–C 2.68 Å, order 0.16; summed over that group's 5 donor atoms, 0.31", "H–I 5.38 Å, order 0.00"], "forming": ["Mn–I 2.57 Å, order 0.98", "H–C 1.10 Å, order 0.91"], "charge_on_the_first_reactants_atoms_e": 0.26, "spin_on_them": 4.87}]}], "rates": {"°C": [100, 200, 300, 400], "log10_rate_constant_cm3_per_molecule_and_s": {"ωB97M-V": [-16.4, -15.7, -15.2, -14.8], "PW6B95-D3(BJ)": [-15.2, -14.8, -14.4, -14.1], "PBE0-D3(BJ)": [-14.0, -13.8, -13.6, -13.5], "r²SCAN-D4": [-13.8, -13.6, -13.5, -13.4], "range": [2.6, 2.1, 1.7, 1.4]}, "ωB97M-V_log10_chance_per_collision": [-6.8, -6.1, -5.7, -5.3], "ωB97M-V_limited_at_300_°C_by": "a saddle", "ωB97M-V_tunnelling_factor_at_the_highest_saddle": [1.0, 1.0, 1.0, 1.0]}, "doubts": ["Some of these results are doubtful; see the notes after them."], "notes_on_the_results": {"doubts": ["MnCp2 is lower as a doublet in r²SCAN-D4 (11 kJ/mol), but every method's values are for the sextet."]}, "run_times": ["search over shapes, conformers and spins, with the learned potential OrbMol-v2, 4 runs (2 to 21 atoms): 7 to 201 s each on 4 vCPUs (AMD EPYC, Intel Xeon).", "ωB97X-D3(BJ) relaxations and vibrations, and single points in four functionals, in PySCF, 2 runs (12 to 21 atoms): 749 to 6,559 s each on 8 vCPUs (AMD EPYC).", "ωB97X-D3(BJ) relaxations and vibrations, and single points in four functionals, in PySCF, 2 runs (2 to 11 atoms): 11 to 154 s each on 4 vCPUs (AMD EPYC).", "search for a reaction's path, with the learned potential OrbMol-v2, 2 runs (23 atoms): 1,363 to 1,388 s each on 16 vCPUs (AMD EPYC).", "ωB97X-D3(BJ) saddle search and vibrations, and single points in four functionals, in PySCF (23 atoms): 10,398 s on 8 vCPUs (AMD EPYC).", "ωB97X-D3(BJ) relaxation of a complex, its vibrations, and single points in four functionals, in PySCF (23 atoms): 6,193 s on 8 vCPUs (Intel Xeon)."]}